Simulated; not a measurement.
{"formula": "ZrNbIr6", "space_group": "P4/mmm", "property": "orbital make-up of the electronic states", "method": {"name": "r²SCAN, with Löwdin's projections of the states", "program": "our DFT code", "known_error": "In our tests on 61 crystals, our DFT code and VASP agreed within 0.05 eV on a centre and 1 point on a share nine times in ten, but another choice of orbitals often changes a share by 10 to 60% of itself, and typically moves a centre by 0.1 eV, or by 0.3 for an early metal's d and 0.7 for a metal's p."}, "notes": ["Our DFT code projects the states on free atoms' orbitals, made orthogonal by Löwdin's method, and our own script averages over energy, so counts and shares are approximate.", "A shell's centre is the mean energy of the middle 80% of its filled states, over all its element's atoms, and its marks are the means around their 10% and 90% points. Its count includes its share of the bonds, so a formally empty shell has one too.", "Energies are from the Fermi level, and states are counted down to −12 eV, or −17 for Zr 4d and Nb 4d. A shell may have gaps between its marks, so its centre is a mean and needn't be a level. Weight in a distant band can pull a mark far out, and the centre too.", "Densities of states are of both spins, and are converged to about 5%, except beside narrow peaks and in dips. Those at the Fermi level are averaged over about 0.1 eV, so beside a steep edge they take in its tail.", "The rest of the states lies in shells that aren't named, such as most elements' outer s, or in no orbital, as between the atoms. Most metals' empty p shells aren't projected on, so their neighbours' counts and shares take in part of that weight.", "These states are calculated without spin–orbit coupling, which would split Ir 5d."], "values": {"filled_shells": {"Zr 4d": {"electrons_per_atom": 3.1, "centre_eV": -3.37, "lower_mark_eV": -6.2, "upper_mark_eV": -0.8}, "Nb 4d": {"electrons_per_atom": 4.1, "centre_eV": -3.56, "lower_mark_eV": -6.2, "upper_mark_eV": -0.9}, "Ir 5d": {"electrons_per_atom": 7.9, "centre_eV": -3.28, "lower_mark_eV": -5.8, "upper_mark_eV": -0.9}}, "states_at_the_fermi_level_per_eV_per_atom": 0.45, "mean_states_per_eV_per_atom_in_ranges_from_the_fermi_level": {"−1.5 to 0 eV": 0.96, "−0.3 to 0 eV": 0.55, "0 to 0.3 eV": 0.39, "0 to 1.5 eV": 0.4}, "shares_at_the_fermi_level_percent": {"Ir 5d": 76, "Nb 4d": 6, "Zr 4d": 4, "the rest": 14}, "states_at_the_fermi_level_per_eV_per_atom_of_its_element": {"Zr 4d": 0.15, "Nb 4d": 0.22, "Ir 5d": 0.45}}, "structure": {"cell": {"a": 5.558, "c": 3.92}, "sites": [["Zr", "1a", 0, 0, 0], ["Nb", "1c", 0.5, 0.5, 0], ["Ir", "2f", 0, 0.5, 0], ["Ir", "4k", 0.2552, 0.2552, 0.5]], "relaxed_in": "r²SCAN", "starting_structure": "a guess, made by putting other elements into another crystal's structure, and relaxing or resizing it with learned potentials"}, "ground_state": {"method": "r²SCAN", "program": "our DFT code", "energy_above_hull_meV_per_atom": 0, "magnetic_order": "none"}, "notes_on_the_results": {"notes": ["Within 1.5 eV of the Fermi level the density of states, per eV and atom and averaged over about 0.1 eV, is highest (1.37) at −1.45 eV. Within 1.5 eV of the Fermi level it is lowest (0.28) at +0.40 eV."]}, "run_times": {"this_property": ["Our DFT code, r²SCAN single point with density of states (8 atoms, 441 k-points, 2,448-point k-mesh for the density of states): 15 s on 16 vCPUs (AMD EPYC)."]}}